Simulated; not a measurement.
{"material": "F-43m ScPtSb(110) on Fm-3m K₂S(111)", "family": "junctions of semiconductors and insulators", "design": {"substrate": "K2S", "film": "ScPtSb", "fit": 1}, "method": "One abrupt interface between two stoichiometric slabs in vacuum, at 0 K, with the film strained to the substrate. Indices are on the axes of each space group's standard setting. Each crystal was relaxed beforehand in r²SCAN+rVV10 in VASP. The learned potential PET-MAD ranked its faces and endings, and with D3 chose the arrangement, and but for magnetic metals and some other magnets set the film's thinning and inner displacements and each slab's far face, which DFT holds as they are. r²SCAN+rVV10 in our DFT code (PAW, 480 eV, dipole correction) relaxed up to 6 Å on each side of the interface, and the same atoms of each slab alone, for up to three pairs of endings. The values are those of the pair with the highest work of separation less the cost of its two cuts, which is the potential's less what the bare slabs gain in DFT. Band edges are those of the unstrained bulk crystals in HSE06, plus any spin–orbit shift from r²SCAN in VASP, lined up by the atoms' potentials in each slab's middle, and followed to the interface along any field there.", "check_against_measurements": {"summary": "The valence offsets were compared with published measurements on 103 pairs, whatever face was measured, and the conduction offsets on 40, many of them derived from measured gaps. They were 0.91 and 0.93 eV off (root mean square). Half of the valence offsets were within 0.38 eV, but 19 missed by over 1 eV, and the worst by 3.9 eV. Sorted afterwards, those with a face that is said to be made neutral by a partly filled plane, or with a warning of a field, did no better than predicting no change, and those with a gap of over 6 eV were about 1.2 eV off. The work and the dipole are unchecked. About a fifth of the library was added after this comparison: most of its magnets, ordered alloys and semimetals, every crystal of over 24 atoms, and those with Pr, Nd or a noble gas.", "properties": {"valence offset": {"bar": "missed, with a mean error in a change of 0.92 eV, against a bar of 0.35 and 1.76 for predicting no change", "least_change_taken_as_resolved": "0.95 eV"}, "conduction offset": {"bar": "missed, with a mean error in a change of 0.70 eV, against a bar of 0.35 and 1.42 for predicting no change", "least_change_taken_as_resolved": "0.95 eV"}}}, "known_limit": "Our DFT code often warns that a k-mesh, which is shifted off Γ, lacks the crystal's symmetry. For 107 bulk crystals with that warning, the HSE06 gaps were within 0.1 eV of VASP's. Its effect on the slabs is untested.", "warnings": ["Nothing tests how far the two crystals would react in time, or whether this interface could be grown. Other faces, endings or oxygen contents can give very different values."], "caution": "Some of these results are doubtful; see the notes after them.", "substrate": {"formula": "K2S", "space_group": "Fm-3m", "lattice_lengths_A": [7.365, 7.365, 7.365], "face": "(111)", "cells_in_the_ending": 1, "outer_planes_before_relaxing": "K, S at 1.1 Å, K at 2.1 Å", "on_the_relaxed_bare_face": "each element's outermost atom lies at a depth of 0.0 Å for K and 1.1 Å for S", "hse06_gap_eV": 3.36, "r2scan_rvv10_gap_without_spin_orbit_coupling_eV": 2.68, "spin_orbit_coupling_included": false, "bare_ionisation_energy_eV": 3.83, "bare_electron_affinity_eV": 0.48}, "film": {"formula": "ScPtSb", "space_group": "F-43m", "lattice_lengths_A": [6.338, 6.338, 6.338], "face": "(110)", "cells_in_the_ending": 1, "outer_planes_before_relaxing": "ScPtSb, ScPtSb at 2.2 Å", "on_the_relaxed_bare_face": "each element's outermost atom lies at a depth of 0.0 Å for Sb, 0.3 Å for Sc and 0.4 Å for Pt", "note": "The lattice lengths are the unstrained crystal's, and the bare levels the strained film's.", "hse06_gap_eV": 0.78, "r2scan_rvv10_gap_without_spin_orbit_coupling_eV": 0.75, "spin_orbit_coupling_included": true, "bare_ionisation_energy_eV": 4.03, "bare_electron_affinity_eV": 3.25}, "fit": "4 cells of ScPtSb(110) on 5 of K₂S(111), with [1-10] along [1-21], in 117.5 Å² and 195 atoms; the film is strained by +2.7% and +0.6% in the plane and −1.3% along its normal", "values": {"valence_offset_eV": 2.13, "conduction_offset_eV": -0.45, "work_of_separation_J_per_m2": 0.57, "shortest_distance_across_A": 2.53, "interface_dipole_eV": 2.33, "alignment": "straddling (type I), with the lower conduction edge in ScPtSb and the higher valence edge in ScPtSb"}, "standard_errors": {}, "definitions": {"valence_offset_eV": "The film's valence edge less the substrate's.", "conduction_offset_eV": "The film's conduction edge less the substrate's.", "work_of_separation_J_per_m2": "The energy to part the interface into two relaxed slabs, with the film still strained.", "shortest_distance_across_A": "The shortest distance between an atom of the substrate and one of the film.", "interface_dipole_eV": "How far joining raises the film's levels against the substrate's, from where a common vacuum level puts them."}, "search": ["the learned potential PET-MAD, with D3's dispersion, relaxed 32 placings, and has a work of separation of 0.63 J/m² for this one", "K₂S ends, before relaxing and in one cell of its face, in K, S at 1.1 Å, K at 2.1 Å", "ScPtSb ends, before relaxing and in one cell of its face, in ScPtSb, ScPtSb at 2.2 Å"], "other_endings": [], "bonding": "shortest distance across 2.53 Å (Sc–S, the film's atom first); contacts within 1.17 times their covalent radii and 0.7 Å of both atoms' shortest: Sc–S 1.7 per nm² at 2.53–2.54 Å, Pt–K 4.3 per nm² at 3.22–3.86 Å, Sb–K 6.0 per nm² at 3.34–3.63 Å, Sc–K 1.7 per nm² at 3.54–3.62 Å", "structure": {"cell_A": [[0.0, 9.021, 0.0], [-13.02, -4.51, 0.0], [0.0, 0.0, 56.0]], "symbols": "K S K K S K K S K K S K K S K K S K K S K K S K K S K K S K K S K K S K K S K K S K K S K K S K K S K K S K K S K K S K K S K K S K K S K K S K K S K Sc Pt Sb Sc Pt Sb Sc Pt Sb Sc Pt Sb Sc Pt Sb Sc Pt Sb Sc Pt Sb Sc Pt Sb Sc Pt Sb Sc Pt Sb Sc Pt Sb Sc Pt Sb Sc Pt Sb Sc Pt Sb Sc Pt Sb Sc Pt Sb Sc Pt Sb Sc Pt Sb Sc Pt Sb Sc Pt Sb Sc Pt Sb Sc Pt Sb Sc Pt Sb Sc Pt Sb Sc Pt Sb Sc Pt Sb Sc Pt Sb Sc Pt Sb Sc Pt Sb Sc Pt Sb Sc Pt Sb Sc Pt Sb Sc Pt Sb Sc Pt Sb Sc Pt Sb Sc Pt Sb Sc Pt Sb Sc Pt Sb Sc Pt Sb Sc Pt Sb", "substrate_atoms": 75, "positions_from_the_learned_potential_A": [[-7.81, 1.51, 6.95], [-10.41, 3.01, 8.0], [-13.01, -4.5, 9.08], [-10.42, 3.01, 11.2], [0.0, 9.02, 12.25], [-7.81, 1.5, 13.31], [0.0, 9.02, 15.44], [-7.81, 1.5, 16.5], [-10.42, 3.01, 17.56], [-7.81, 1.5, 19.69], [-10.42, 3.01, 20.75], [-0.01, 0.01, 21.73], [-10.43, 3.04, 23.99], [-10.35, 0.0, 24.69], [-8.01, 1.19, 26.17], [-2.6, 1.51, 6.95], [-5.2, 3.01, 8.0], [-7.8, 4.52, 9.08], [-5.21, 3.01, 11.2], [-7.81, 4.51, 12.25], [-2.6, 1.5, 13.31], [-7.81, 4.51, 15.44], [-2.6, 1.5, 16.5], [-5.21, 3.01, 17.56], [-2.6, 1.5, 19.69], [-5.21, 3.01, 20.75], [-7.73, 4.43, 21.77], [-5.16, 2.93, 25.71], [-5.22, -0.04, 24.83], [-2.5, 1.17, 26.07], [-5.2, 6.02, 6.95], [-7.81, -1.5, 8.0], [-10.41, 0.01, 9.08], [-7.82, -1.51, 11.2], [-10.42, -0.0, 12.25], [-5.21, 6.01, 13.31], [-10.42, -0.0, 15.44], [-5.21, 6.01, 16.5], [-7.81, -1.5, 17.56], [-5.21, 6.01, 19.69], [-7.81, -1.5, 20.75], [-10.42, 0.01, 21.68], [-7.82, -1.52, 23.92], [-8.03, 4.4, 26.19], [-5.33, 6.35, 26.45], [-10.41, -3.0, 6.95], [-13.01, -1.5, 8.0], [-2.59, 4.52, 9.08], [-0.0, 3.01, 11.2], [-2.6, 4.51, 12.25], [-10.42, -3.01, 13.31], [-2.6, 4.51, 15.44], [-10.42, -3.01, 16.5], [-13.02, -1.5, 17.56], [-10.42, -3.01, 19.69], [0.0, 3.01, 20.75], [-2.66, 4.44, 21.72], [-12.99, -1.43, 24.02], [-0.05, 8.99, 24.76], [-10.8, -2.82, 26.18], [-13.02, 1.51, 6.95], [-2.6, 7.52, 8.0], [-5.2, 0.01, 9.08], [-2.61, 7.52, 11.2], [-5.21, -0.0, 12.25], [-0.0, 6.01, 13.31], [-5.21, -0.0, 15.44], [-13.02, 1.5, 16.5], [-2.6, 7.52, 17.56], [-13.02, 1.5, 19.69], [-2.6, 7.52, 20.75], [-5.18, 0.11, 21.82], [-2.57, 7.39, 24.04], [-2.12, 4.43, 26.2], [-12.45, 1.75, 26.39], [-11.48, -2.67, 48.76], [-0.06, 4.1, 48.68], [-1.67, 1.84, 49.05], [-1.65, 4.09, 46.68], [-9.77, -2.67, 46.67], [-11.35, -0.42, 46.65], [-11.39, -2.68, 44.46], [-13.01, -0.42, 44.46], [-1.6, 1.83, 44.46], [-1.62, 4.09, 42.25], [-9.75, -2.68, 42.25], [-11.37, -0.42, 42.24], [-11.39, -2.68, 40.03], [-13.01, -0.42, 40.04], [-1.6, 1.83, 40.03], [-1.62, 4.09, 37.82], [-9.75, -2.68, 37.82], [-11.37, -0.42, 37.82], [-11.39, -2.68, 35.61], [-13.01, -0.42, 35.61], [-1.6, 1.83, 35.61], [-1.62, 4.09, 33.4], [-9.76, -2.67, 33.41], [-11.38, -0.42, 33.39], [-11.43, -2.67, 31.21], [-0.0, 4.1, 31.14], [-1.57, 1.89, 31.19], [-1.83, 4.14, 28.67], [-9.79, -2.67, 29.24], [-11.4, -0.43, 28.85], [-4.97, 6.35, 48.76], [-6.57, -0.42, 48.68], [-8.18, -2.67, 49.05], [-8.16, -0.42, 46.68], [-3.26, 6.35, 46.67], [-4.84, -0.42, 46.65], [-4.88, 6.35, 44.46], [-6.5, -0.42, 44.46], [-8.11, -2.68, 44.46], [-8.13, -0.42, 42.25], [-3.24, 6.35, 42.25], [-4.86, -0.42, 42.24], [-4.88, 6.35, 40.03], [-6.5, -0.42, 40.04], [-8.11, -2.68, 40.03], [-8.13, -0.42, 37.82], [-3.24, 6.35, 37.82], [-4.86, -0.42, 37.82], [-4.88, 6.35, 35.61], [-6.5, -0.42, 35.61], [-8.11, -2.68, 35.61], [-8.15, -0.42, 33.44], [-3.23, 6.33, 33.4], [-4.84, -0.42, 33.43], [-4.9, 6.36, 31.21], [-6.52, -0.41, 31.27], [-8.06, -2.72, 31.24], [-8.25, -0.44, 29.26], [-3.34, 6.42, 29.19], [-4.99, -0.35, 28.89], [-11.48, 1.84, 48.76], [-0.06, 8.61, 48.68], [-1.67, 6.35, 49.05], [-1.65, -0.42, 46.68], [-9.77, 1.84, 46.67], [-11.35, 4.09, 46.65], [-11.39, 1.84, 44.46], [-13.01, 4.09, 44.46], [-1.6, 6.34, 44.46], [-1.62, -0.42, 42.25], [-9.75, 1.83, 42.25], [-11.37, 4.09, 42.24], [-11.39, 1.84, 40.03], [-13.01, 4.09, 40.04], [-1.6, 6.34, 40.03], [-1.62, -0.42, 37.82], [-9.75, 1.83, 37.82], [-11.37, 4.09, 37.82], [-11.39, 1.84, 35.61], [-13.01, 4.09, 35.61], [-1.6, 6.34, 35.61], [-1.64, -0.42, 33.43], [-9.76, 1.83, 33.39], [-11.37, 4.09, 33.42], [-11.41, 1.83, 31.17], [-0.02, 8.59, 31.25], [-1.58, 6.3, 31.19], [-1.71, -0.42, 29.21], [-9.77, 1.84, 29.15], [-11.47, 4.08, 28.92], [-4.97, 1.84, 48.76], [-6.57, 4.1, 48.68], [-8.18, 1.84, 49.05], [-8.16, 4.09, 46.68], [-3.26, 1.84, 46.67], [-4.84, 4.09, 46.65], [-4.88, 1.84, 44.46], [-6.5, 4.09, 44.46], [-8.11, 1.83, 44.46], [-8.13, 4.09, 42.25], [-3.24, 1.83, 42.25], [-4.86, 4.09, 42.24], [-4.88, 1.84, 40.03], [-6.5, 4.09, 40.04], [-8.11, 1.83, 40.03], [-8.13, 4.09, 37.82], [-3.24, 1.83, 37.82], [-4.86, 4.09, 37.82], [-4.88, 1.84, 35.61], [-6.5, 4.09, 35.61], [-8.11, 1.83, 35.61], [-8.15, 4.09, 33.43], [-3.23, 1.85, 33.4], [-4.86, 4.09, 33.41], [-4.91, 1.84, 31.22], [-6.52, 4.09, 31.21], [-8.08, 1.89, 31.2], [-8.22, 4.15, 28.7], [-3.29, 1.81, 29.18], [-4.93, 4.07, 28.98]], "relaxed_positions_A": [[-7.81, 1.51, 6.95], [-10.41, 3.01, 8.0], [-13.01, -4.5, 9.08], [-10.42, 3.01, 11.2], [0.0, 9.02, 12.25], [-7.81, 1.5, 13.31], [0.0, 9.02, 15.44], [-7.81, 1.5, 16.5], [-10.42, 3.01, 17.56], [-7.81, 1.5, 19.69], [-10.42, 3.01, 20.75], [-0.01, 0.01, 21.73], [-10.42, 3.06, 23.99], [-10.35, 0.01, 24.73], [-7.95, 1.22, 26.15], [-2.6, 1.51, 6.95], [-5.2, 3.01, 8.0], [-7.8, 4.52, 9.08], [-5.21, 3.01, 11.2], [-7.81, 4.51, 12.25], [-2.6, 1.5, 13.31], [-7.81, 4.51, 15.44], [-2.6, 1.5, 16.5], [-5.21, 3.01, 17.56], [-2.6, 1.5, 19.69], [-5.21, 3.01, 20.75], [-7.74, 4.44, 21.76], [-5.16, 3.01, 25.7], [-5.21, -0.01, 24.83], [-2.52, 1.21, 26.05], [-5.2, 6.02, 6.95], [-7.81, -1.5, 8.0], [-10.41, 0.01, 9.08], [-7.82, -1.51, 11.2], [-10.42, 0.0, 12.25], [-5.21, 6.01, 13.31], [-10.42, 0.0, 15.44], [-5.21, 6.01, 16.5], [-7.81, -1.5, 17.56], [-5.21, 6.01, 19.69], [-7.81, -1.5, 20.75], [-10.42, 0.01, 21.7], [-7.83, -1.53, 23.92], [-8.05, 4.44, 26.23], [-5.38, 6.4, 26.48], [-10.41, -3.0, 6.95], [-13.01, -1.5, 8.0], [-2.59, 4.52, 9.08], [-0.0, 3.01, 11.2], [-2.6, 4.51, 12.25], [-10.42, -3.01, 13.31], [-2.6, 4.51, 15.44], [-10.42, -3.01, 16.5], [-13.02, -1.5, 17.56], [-10.42, -3.01, 19.69], [0.0, 3.01, 20.75], [-2.66, 4.45, 21.71], [-13.02, -1.4, 24.03], [-0.06, 9.0, 24.77], [-10.84, -2.81, 26.21], [-13.02, 1.51, 6.95], [-2.6, 7.52, 8.0], [-5.2, 0.01, 9.08], [-2.61, 7.52, 11.2], [-5.21, 0.0, 12.25], [0.0, 6.01, 13.31], [-5.21, 0.0, 15.44], [-13.02, 1.5, 16.5], [-2.6, 7.52, 17.56], [-13.02, 1.5, 19.69], [-2.6, 7.52, 20.75], [-5.19, 0.11, 21.82], [-2.57, 7.38, 24.03], [-2.15, 4.46, 26.25], [-12.46, 1.74, 26.41], [-11.48, -2.67, 48.77], [-0.05, 4.09, 48.68], [-1.67, 1.84, 49.05], [-1.64, 4.09, 46.69], [-9.77, -2.68, 46.67], [-11.34, -0.42, 46.65], [-11.38, -2.68, 44.46], [-13.0, -0.42, 44.46], [-1.59, 1.83, 44.46], [-1.62, 4.09, 42.25], [-9.75, -2.68, 42.25], [-11.36, -0.42, 42.25], [-11.38, -2.68, 40.04], [-13.0, -0.42, 40.04], [-1.59, 1.83, 40.04], [-1.62, 4.09, 37.83], [-9.75, -2.68, 37.83], [-11.36, -0.42, 37.83], [-11.38, -2.68, 35.62], [-13.0, -0.42, 35.62], [-1.59, 1.83, 35.61], [-1.63, 4.09, 33.41], [-9.75, -2.68, 33.42], [-11.37, -0.42, 33.4], [-11.43, -2.69, 31.21], [-0.02, 4.09, 31.21], [-1.56, 1.88, 31.19], [-1.79, 4.12, 28.73], [-9.79, -2.7, 29.25], [-11.43, -0.44, 28.91], [-4.97, 6.35, 48.77], [-6.56, -0.42, 48.68], [-8.18, -2.67, 49.05], [-8.15, -0.42, 46.69], [-3.26, 6.34, 46.67], [-4.83, -0.42, 46.65], [-4.87, 6.34, 44.46], [-6.49, -0.42, 44.46], [-8.1, -2.68, 44.46], [-8.13, -0.42, 42.25], [-3.24, 6.34, 42.25], [-4.85, -0.42, 42.25], [-4.87, 6.34, 40.04], [-6.49, -0.42, 40.04], [-8.1, -2.68, 40.04], [-8.13, -0.42, 37.83], [-3.24, 6.34, 37.83], [-4.85, -0.42, 37.83], [-4.87, 6.34, 35.62], [-6.49, -0.42, 35.62], [-8.1, -2.68, 35.61], [-8.16, -0.42, 33.42], [-3.23, 6.34, 33.41], [-4.84, -0.42, 33.42], [-4.9, 6.36, 31.2], [-6.55, -0.42, 31.28], [-8.06, -2.74, 31.24], [-8.27, -0.46, 29.25], [-3.29, 6.39, 29.19], [-5.0, -0.36, 28.91], [-11.48, 1.84, 48.77], [-0.05, 8.6, 48.68], [-1.67, 6.35, 49.05], [-1.64, -0.42, 46.69], [-9.77, 1.83, 46.67], [-11.34, 4.09, 46.65], [-11.38, 1.83, 44.46], [-13.0, 4.09, 44.46], [-1.59, 6.34, 44.46], [-1.62, -0.42, 42.25], [-9.75, 1.83, 42.25], [-11.36, 4.09, 42.25], [-11.38, 1.83, 40.04], [-13.0, 4.09, 40.04], [-1.59, 6.34, 40.04], [-1.62, -0.42, 37.83], [-9.75, 1.83, 37.83], [-11.36, 4.09, 37.83], [-11.38, 1.83, 35.62], [-13.0, 4.09, 35.62], [-1.59, 6.34, 35.61], [-1.64, -0.42, 33.41], [-9.75, 1.83, 33.41], [-11.36, 4.08, 33.41], [-11.4, 1.83, 31.17], [-0.05, 8.59, 31.26], [-1.57, 6.29, 31.2], [-1.7, -0.44, 29.17], [-9.76, 1.82, 29.16], [-11.46, 4.06, 28.93], [-4.97, 1.84, 48.77], [-6.56, 4.09, 48.68], [-8.18, 1.84, 49.05], [-8.15, 4.09, 46.69], [-3.26, 1.83, 46.67], [-4.83, 4.09, 46.65], [-4.87, 1.83, 44.46], [-6.49, 4.09, 44.46], [-8.1, 1.83, 44.46], [-8.13, 4.09, 42.25], [-3.24, 1.83, 42.25], [-4.85, 4.09, 42.25], [-4.87, 1.83, 40.04], [-6.49, 4.09, 40.04], [-8.1, 1.83, 40.04], [-8.13, 4.09, 37.83], [-3.24, 1.83, 37.83], [-4.85, 4.09, 37.83], [-4.87, 1.83, 35.62], [-6.49, 4.09, 35.62], [-8.1, 1.83, 35.61], [-8.15, 4.08, 33.43], [-3.23, 1.84, 33.41], [-4.86, 4.09, 33.41], [-4.91, 1.82, 31.21], [-6.52, 4.08, 31.25], [-8.08, 1.89, 31.19], [-8.19, 4.13, 28.74], [-3.27, 1.81, 29.18], [-4.92, 4.06, 29.0]], "largest_force_eV_per_A": 0.014}, "notes_on_the_results": {"warnings": ["The joined cell has rearranged, moving an atom of K in K₂S by 1.8 Å, and another search could end elsewhere."]}, "run_times": ["structure search with the learned potential PET-MAD and D3 (195 atoms): 261 s on 16 vCPUs (AMD EPYC).", "r²SCAN+rVV10 potentials and edges of a bulk crystal in our DFT code, 2 runs (3 atoms): 5 to 11 s each on 16 vCPUs (AMD EPYC).", "HSE06 band edges of a bulk crystal in our DFT code, 2 runs (3 atoms): 8 to 10 s each on 16 vCPUs (AMD EPYC).", "r²SCAN+rVV10 relaxation of a slab in our DFT code, 3 runs (75 to 195 atoms): 77 to 1,010 s each on 16 vCPUs (Intel Xeon).", "r²SCAN+rVV10 single point of a slab in our DFT code, 3 runs (75 to 195 atoms): 57 to 499 s each on 16 vCPUs (Intel Xeon)."]}